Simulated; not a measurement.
{"formula": "MgPtAl4", "space_group": "Cmcm", "property": "orbital make-up of the electronic states", "method": {"name": "r²SCAN, with Löwdin's projections of the states", "program": "our DFT code", "known_error": "In our tests on 61 crystals, our DFT code and VASP agreed within 0.05 eV on a centre and 1 point on a share nine times in ten, but another choice of orbitals often changes a share by 10 to 60% of itself, and typically moves a centre by 0.1 eV, or by 0.3 for an early metal's d and 0.7 for a metal's p."}, "notes": ["Our DFT code projects the states on free atoms' orbitals, made orthogonal by Löwdin's method, and our own script averages over energy, so counts and shares are approximate.", "A shell's centre is the mean energy of the middle 80% of its filled states, over all its element's atoms, and its marks are the means around their 10% and 90% points. Its count includes its share of the bonds, so a formally empty shell has one too.", "Energies are from the Fermi level, and states are counted down to −12 eV, or −17 for Al 3p. A shell may have gaps between its marks, so its centre is a mean and needn't be a level. Weight in a distant band can pull a mark far out, and the centre too.", "Densities of states are of both spins, and are converged to about 5%, except beside narrow peaks and in dips. Those at the Fermi level are averaged over about 0.1 eV, so beside a steep edge they take in its tail.", "The rest of the states lies in shells that aren't named, such as most elements' outer s, or in no orbital, as between the atoms. Most metals' empty p shells aren't projected on, so their neighbours' counts and shares take in part of that weight.", "These states are calculated without spin–orbit coupling, which would split Pt 5d."], "values": {"filled_shells": {"Pt 5d": {"electrons_per_atom": 9.1, "centre_eV": -4.74, "lower_mark_eV": -6.2, "upper_mark_eV": -2.9}, "Al 3p": {"electrons_per_atom": 2.3, "centre_eV": -3.79, "lower_mark_eV": -7.9, "upper_mark_eV": -0.7}}, "states_at_the_fermi_level_per_eV_per_atom": 0.28, "mean_states_per_eV_per_atom_in_ranges_from_the_fermi_level": {"−1.5 to 0 eV": 0.34, "−0.3 to 0 eV": 0.31, "0 to 0.3 eV": 0.27, "0 to 1.5 eV": 0.29}, "shares_at_the_fermi_level_percent": {"Al 3p": 66, "Pt 5d": 8, "the rest": 26}, "states_at_the_fermi_level_per_eV_per_atom_of_its_element": {"Pt 5d": 0.13, "Al 3p": 0.28}}, "structure": {"cell": {"a": 3.923, "b": 14.579, "c": 7.388}, "sites": [["Mg", "4c", 0, 0.3751, 0.25], ["Pt", "4c", 0, 0.7391, 0.25], ["Al", "4a", 0, 0, 0], ["Al", "4c", 0, 0.5684, 0.25], ["Al", "8f", 0, 0.1832, 0.0556]], "relaxed_in": "r²SCAN", "starting_structure": "a guess, made by putting other elements into a known structure and scaling its cell"}, "ground_state": {"method": "r²SCAN", "program": "our DFT code", "energy_above_hull_meV_per_atom": 51, "magnetic_order": "none"}, "notes_on_the_results": {"notes": ["Within 1.5 eV of the Fermi level the density of states, per eV and atom and averaged over about 0.1 eV, is highest (0.39) at +1.35 eV. Within 1.5 eV of the Fermi level it is lowest (0.24) at +0.90 eV."]}, "run_times": {"this_property": ["Our DFT code, r²SCAN single point with density of states (12 atoms, 405 k-points, 2,601-point k-mesh for the density of states): 25 s on 16 vCPUs (AMD EPYC)."]}}